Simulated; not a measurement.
{"formula": "BaBi7Ti6O24", "space_group": "P1", "property": "magnetic ground state among collinear orders", "method": {"name": "r²SCAN", "program": "dft", "known_error": "On insulators without a U in our tests, it told rightly whether a magnet has a net moment or is an antiferromagnet in 124 of 135, missed measured ordered moments by 0.4 μB on average, and gave an order to 9 of 22 that really have none. Its competing phases and elements may have used any of our builds. Put on one zero, their energies agreed within 0.13 meV per atom in nine of ten, but about one magnetic run in fifty ended in another state."}, "notes": ["The moments are spins alone, and a site's is that within a sphere whose radius is about 0.4 of its atom's shortest bond.", "A label such as Bi3 counts that element's sites, in the structure's order.", "The values with spin–orbit coupling rest on a further run, with no atom moved and the spins started along c. All the others leave it out."], "caution": "Some of these results are doubtful; see the notes after them.", "values": {"magnetic_order": "ferromagnetic", "kind_of_order_is_decided_in_this_method": false, "net_moment_μB_per_formula_unit": 1.0, "magnetisation_T": 0.023, "site_moments_μB": {"Bi3": 0.08, "O2": 0.23, "O10": 0.04, "O11": 0.05, "O15": 0.16, "O16": 0.21, "O22": 0.06}, "with_spin_orbit": {"sizes_of_spin_moments_μB": {"O": {"from": 0.0, "to": 0.23}}, "net_spin_moment_μB_per_formula_unit": 1.0}, "without_it_on_the_same_k_points": {"sizes_of_spin_moments_μB": {"O": {"from": 0.0, "to": 0.23}}, "net_spin_moment_μB_per_formula_unit": 1.0}, "list_of_orders": [{"order": "spins opposed in none of the O15–O2 pairs at 2.74 Å, all of the O15–O16 pairs at 4.38 Å and none at 14.01 Å (0.2 μB on only 2/3 of the O)", "energy_meV_per_magnetic_atom": -0.4}, {"order": "spins opposed in none of the O15–O2 pairs at 2.74 Å, all of the O15–O16 pairs at 4.38 Å and all at 14.01 Å (0.2 μB on only 2/3 of the O)", "energy_meV_per_magnetic_atom": -0.4}, {"order": "parallel spins", "energy_meV_per_magnetic_atom": 0}, {"order": "spins opposed in all of the O15–O2 pairs at 2.74 Å, all of the O15–O16 pairs at 4.38 Å and none at 14.01 Å (0.2 μB on only 2/3 of the O)", "energy_meV_per_magnetic_atom": 1.2}]}, "structure": {"cell": {"a": 5.39, "b": 5.407, "c": 17.317, "alpha": 99.02, "beta": 90.39, "gamma": 90.18}, "sites": [["Ba", "1a", 0.0038, -0.0096, -0.0021], ["Bi", "1a", 0.0101, 0.7908, 0.6893], ["Bi", "1a", 0.4817, 0.2895, 0.6898], ["Bi", "1a", 0.4819, 0.5859, 0.2638], ["Bi", "1a", 0.5123, 0.7045, 0.5396], ["Bi", "1a", 0.5247, 0.4523, 0.9695], ["Bi", "1a", 0.9723, 0.2062, 0.5395], ["Bi", "1a", 0.9887, 0.106, 0.2525], ["Ti", "1a", 0.0039, 0.425, 0.8539], ["Ti", "1a", 0.476, 0.1922, 0.3802], ["Ti", "1a", 0.4809, 0.0675, 0.1294], ["Ti", "1a", 0.4889, 0.9131, 0.8538], ["Ti", "1a", 0.9904, 0.5686, 0.1279], ["Ti", "1a", 0.988, 0.7039, 0.3809], ["O", "1a", 0.0132, 0.3707, 0.7524], ["O", "1a", 0.069, 0.6862, 0.253], ["O", "1a", 0.178, 0.0167, 0.3818], ["O", "1a", 0.1783, 0.291, 0.1349], ["O", "1a", 0.2361, 0.0196, 0.6171], ["O", "1a", 0.2392, 0.6915, 0.8822], ["O", "1a", 0.2677, 0.795, 0.12], ["O", "1a", 0.2508, 0.1978, 0.8856], ["O", "1a", 0.2509, 0.5196, 0.6174], ["O", "1a", 0.2811, 0.5102, 0.3768], ["O", "1a", 0.4134, 0.169, 0.2541], ["O", "1a", 0.4758, 0.8748, 0.7522], ["O", "1a", 0.5172, 0.0856, 0.0249], ["O", "1a", 0.5593, 0.2585, 0.482], ["O", "1a", 0.6942, 0.9124, 0.3441], ["O", "1a", 0.6971, 0.395, 0.1631], ["O", "1a", 0.7363, 0.0232, 0.6176], ["O", "1a", 0.7357, 0.1961, 0.8845], ["O", "1a", 0.734, 0.6798, 0.8816], ["O", "1a", 0.7715, 0.8879, 0.1486], ["O", "1a", 0.7498, 0.5233, 0.6175], ["O", "1a", 0.7572, 0.4292, 0.3458], ["O", "1a", 0.9219, 0.7587, 0.4834], ["O", "1a", 0.9192, 0.5044, 0.0227]], "relaxed_in": "r²SCAN", "starting_structure": "a guess, made by putting other elements into another crystal's structure, and relaxing or resizing it with learned potentials"}, "ground_state": {"method": "r²SCAN", "program": "dft", "energy_above_hull_meV_per_atom": 20}, "notes_on_the_results": {"notes": ["By their coarse meshes of k-points, the list's energies can be several meV off.", "The magnetic order is undecided, since the lowest states are too close to rank with confidence. One of them has opposed spins and no net moment, and the values are for another.", "No state is clearly lower than this one, of those found from 30 collinear starts. The list's distances and energies, per magnetic atom, are from rougher runs with fewer k-points, on the structure relaxed from parallel spins. With the two compared states relaxed and with the full k-points, the best other state lies 0.4 meV per magnetic atom lower. That is so slight that parallel spins are shown by convention. The gap depends on the order: in r²SCAN and on the same k-points, another state, with opposed spins and no net moment, has a gap that is 0.17 eV wider. The list leaves out further states, from 0.0 up. The atoms that count as magnetic here are 1/8 of the O.", "The ground state's band edges weren't searched for again with spin–orbit coupling, so its gap with that may be too wide.", "In r²SCAN, a gap as narrow as this crystal's is often half the real one, or less."]}}